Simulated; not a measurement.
{"material": "amorphous Si₅₀Y₂₆Sc₂₄ oxide", "family": "silicate, aluminate and oxynitride glasses", "design": {"Al": 0, "Mg": 0, "Sr": 0, "La": 0, "Y": 26, "Sc": 24, "Ta": 0, "Ti": 0, "nitrogen": 0}, "nominal_atomic_percent": {"Si": 18.18, "Y": 9.46, "Sc": 8.73, "O": 63.64}, "method": "One small cell of this glass, which a learned potential quenched from the melt. r²SCAN in the DFT code relaxed the atoms without spin, in a cell whose volume the potential had set, and HSE06 was run on the result. A gap lies between a cell's highest filled and lowest empty levels at Γ, so tail and defect states count. The formation energy is from the elements' crystals and O₂ and N₂ molecules, with no correction. The quench is many orders of magnitude faster than any real melt's, and the glass has no hydrogen or pores, so a deposited film may be denser or lighter. This composition may crystallise or unmix when it is really melted.", "check_against_measurements": "None of these values has been checked against measurements.", "atoms_in_the_cell": {"O": 49, "Sc": 7, "Si": 14, "Y": 7}, "shows_crystalline_order": false, "formation_energy_ev_per_atom": -3.316, "r2scan_gap_ev": 4.759, "hse06_gap_ev": 6.017, "relaxation": {"converged": true, "steps": 10, "energy_change_ev": -0.124, "largest_force_left_ev_per_angstrom": 0.038}, "structure_from_the_learned_potential": {"cubic_cell_side_angstrom": 10.074, "positions_angstrom": {"O": [[7.578, 3.412, 3.888], [8.717, 3.669, 6.635], [0.959, 3.714, 7.721], [6.076, 0.566, 0.522], [3.278, 5.198, 8.192], [1.336, 5.075, 10.039], [6.715, 2.376, 8.48], [5.679, 1.703, 5.149], [6.313, 0.599, 2.965], [6.371, 5.293, 9.323], [4.714, 3.316, 2.894], [4.275, 5.115, 0.917], [5.648, 6.94, 6.764], [1.289, 1.666, 10.02], [1.7, 8.18, 5.282], [7.118, 5.741, 5.079], [6.369, 6.673, 1.496], [3.696, 0.419, 1.7], [1.394, 0.099, 6.813], [3.282, 2.709, 7.571], [8.62, 6.912, 0.132], [5.185, 3.996, 6.538], [4.631, 7.272, 9.614], [3.999, 0.303, 9.024], [3.96, 9.685, 6.019], [0.378, 5.317, 4.688], [8.478, 8.176, 7.763], [9.155, 5.696, 8.051], [8.442, 0.088, 5.856], [6.083, 8.319, 4.528], [8.229, 1.547, 0.779], [0.539, 1.804, 4.22], [2.796, 4.454, 5.584], [4.193, 2.556, 0.333], [4.699, 5.966, 4.418], [8.698, 0.573, 2.934], [8.642, 6.928, 2.797], [7.737, 8.954, 1.276], [8.76, 0.649, 8.464], [0.698, 7.698, 8.897], [2.888, 8.17, 7.734], [6.416, 9.739, 7.554], [1.812, 6.147, 2.293], [1.24, 9.877, 2.501], [8.998, 3.278, 9.272], [3.428, 8.492, 3.22], [9.941, 4.155, 2.131], [2.422, 8.5, 0.575], [2.324, 3.579, 1.742]], "Sc": [[2.511, 6.74, 9.428], [7.537, 1.478, 4.41], [2.213, 3.276, 9.262], [8.765, 5.19, 3.711], [5.694, 3.94, 4.453], [4.871, 9.784, 4.071], [4.923, 8.404, 7.963]], "Si": [[7.855, 7.379, 1.491], [9.513, 4.085, 7.986], [4.53, 0.906, 0.376], [8.039, 1.937, 9.252], [9.28, 7.169, 8.78], [1.213, 4.865, 1.578], [5.882, 6.852, 5.119], [2.645, 9.224, 2.002], [3.974, 3.655, 1.559], [7.347, 0.394, 1.695], [8.028, 9.704, 7.372], [3.604, 4.217, 6.966], [2.494, 9.052, 6.396], [5.465, 6.078, 0.284]], "Y": [[1.545, 9.847, 9.034], [0.188, 9.78, 4.503], [6.921, 5.053, 7.35], [5.13, 1.549, 7.228], [0.227, 1.856, 1.946], [0.814, 3.426, 5.525], [2.462, 6.374, 4.278]]}}, "structure_relaxed_by_dft": {"cubic_cell_side_angstrom": 10.074, "positions_angstrom": {"O": [[7.632, 3.402, 3.83], [8.736, 3.654, 6.689], [0.959, 3.732, 7.79], [6.047, 0.559, 0.526], [3.27, 5.25, 8.179], [1.341, 5.141, 10.046], [6.683, 2.417, 8.489], [5.844, 1.849, 5.204], [6.319, 0.621, 2.987], [6.366, 5.302, 9.315], [4.674, 3.314, 2.933], [4.304, 5.118, 0.948], [5.692, 6.942, 6.761], [1.27, 1.681, 10.027], [1.729, 8.207, 5.255], [7.097, 5.671, 5.052], [6.435, 6.615, 1.509], [3.689, 0.385, 1.694], [1.461, 0.141, 6.803], [3.272, 2.736, 7.636], [8.724, 6.93, 0.178], [5.146, 4.007, 6.541], [4.653, 7.28, 9.652], [3.968, 0.331, 9.03], [3.961, 9.755, 5.876], [0.352, 5.239, 4.68], [8.437, 8.201, 7.839], [9.131, 5.707, 8.063], [8.464, 0.043, 5.859], [6.097, 8.235, 4.466], [8.196, 1.553, 0.782], [0.36, 1.779, 4.248], [2.729, 4.421, 5.625], [4.184, 2.561, 0.357], [4.662, 5.928, 4.462], [8.681, 0.509, 2.875], [8.678, 6.974, 2.832], [7.666, 8.934, 1.246], [8.72, 0.691, 8.451], [0.727, 7.71, 8.783], [2.987, 8.216, 7.678], [6.403, 9.772, 7.53], [1.769, 6.161, 2.34], [1.264, 9.881, 2.508], [8.957, 3.313, 9.32], [3.443, 8.424, 3.158], [9.934, 4.17, 2.098], [2.374, 8.493, 0.547], [2.318, 3.608, 1.704]], "Sc": [[2.516, 6.768, 9.366], [7.621, 1.495, 4.398], [2.211, 3.294, 9.324], [8.762, 5.172, 3.679], [5.745, 3.879, 4.458], [4.895, 9.657, 3.968], [4.999, 8.375, 7.997]], "Si": [[7.891, 7.375, 1.505], [9.514, 4.105, 8.039], [4.512, 0.912, 0.386], [8.011, 1.97, 9.26], [9.298, 7.178, 8.784], [1.206, 4.899, 1.581], [5.875, 6.79, 5.112], [2.639, 9.195, 1.98], [3.976, 3.658, 1.583], [7.326, 0.377, 1.695], [8.017, 9.718, 7.373], [3.577, 4.224, 6.983], [2.537, 9.095, 6.345], [5.491, 6.069, 0.305]], "Y": [[1.58, 9.891, 9.0], [0.146, 9.714, 4.442], [6.907, 4.996, 7.354], [5.123, 1.573, 7.212], [0.171, 1.867, 1.965], [0.769, 3.375, 5.59], [2.447, 6.325, 4.322]]}}, "run_times": ["a learned potential's quench at 7 K/ps in LAMMPS, 4 melts to a run, 4 runs (399 to 401 atoms): 4,276 to 5,055 s each on 4 vCPUs (AMD EPYC).", "a learned potential's quench of 6 small cells in LAMMPS (80 atoms): 306 s on 4 vCPUs (AMD EPYC).", "r²SCAN relaxation, 6 runs (77 to 80 atoms): 35 to 67 s each on 16 vCPUs (AMD EPYC).", "r²SCAN single point, 6 runs (77 to 80 atoms): 6 to 12 s each on 16 vCPUs (AMD EPYC, Intel Xeon).", "HSE06 single point, 6 runs (77 to 80 atoms): 19 to 22 s each on 16 vCPUs (AMD EPYC)."]}